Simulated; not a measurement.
{"formula": "RaTc2O8", "space_group": "C2/m", "property": "effective masses", "method": {"name": "r²SCAN without spin–orbit coupling or phonons, as the bare bands' conductivity masses, averaged over each edge's carriers at 300 K", "program": "The DFT code and BoltzTraP2 26.3.1"}, "notes": ["A carrier's mass is the harmonic mean over directions.", "The distance to the next band is the least at one k-point, among the states within 0.1 eV of the edge.", "Coordinates of k are in the reciprocal axes of the conventional cell.", "The remaining notes are on the crystal's structure and ground state.", "Nearly all the compounds of Ra from which the hull is built are copies of like elements' compounds, so a missing competing phase is likelier than usual.", "The gap in r²SCAN is typically 20 to 30% too narrow, by our tests."], "caution": "Some of these results are doubtful; see the notes after them.", "structure": {"cell": {"a": 7.468, "b": 7.812, "c": 7.496, "beta": 120.54}, "sites": [["Ra", "2a", 0, 0, 0], ["Tc", "4i", 0.3858, 0, 0.695], ["O", "4i", 0.1889, 0, 0.7463], ["O", "4i", 0.2826, 0, 0.4316], ["O", "8j", 0.0385, 0.3226, 0.8083]], "relaxed_in": "r²SCAN", "starting_structure": "a guess, made by putting other elements into another crystal's structure, with its cell estimated from like compounds, by learned potentials and a fit to DFT's volumes"}, "values": {"electron_mass_mₑ": 4.1, "electron_masses_by_direction_mₑ": {"at 17° from the normal to the bc plane": 2.4, "at 17° from c": 3.6, "along b": 21}, "electron_density_of_states_mass_mₑ": 7.2, "effective_density_of_conduction_states_at_300_K_per_cm3": 4.9e+20, "conduction_bottom_at": "zone-boundary point k = (0.5, 0.5, 0)", "distance_to_the_next_conduction_band_eV": 0.02, "hole_mass_mₑ": 3.6, "hole_masses_by_direction_mₑ": {"at 3° from a": 1.7, "at 3° from the normal to the ab plane": 4.6, "along b": 32}, "hole_density_of_states_mass_mₑ": 8.8, "effective_density_of_valence_states_at_300_K_per_cm3": 6.6e+20, "valence_top_at": "zone-boundary point k = (0.5, 0.5, −0.5)", "distance_to_the_next_valence_band_eV": 0.01}, "ground_state": {"method": "r²SCAN", "program": "dft", "energy_above_hull_meV_per_atom": 0, "magnetic_order": "none"}, "notes_on_the_results": {"on_the_method": {"known_error": "We have no test on bands as narrow as its electrons' and holes', whose masses depend strongly on the functional, and whose real carriers often hop as small polarons."}}, "run_times": {"this_property": ["r²SCAN single point with band energies, 2 runs (11 atoms, 45 k-points): 11 s (bands at 1 k-point) and 22 s (bands at 88 k-points) on 4 vCPUs (Intel Xeon).", "r²SCAN single point with band energies, 4 runs (11 atoms, 45 k-points): from 13 s (bands at 270 k-points) to 22 s (bands at 291 k-points) on 16 vCPUs (Intel Xeon), summing to 67 s.", "BoltzTraP2, band interpolation and Boltzmann transport (11 atoms, 9 bands, 609 irreducible k-points): 14 s on 4 vCPUs (Intel Xeon).", "Together these used 21 vCPU-minutes."]}}